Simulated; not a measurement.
{"series": "O replaced by 2 Cl, on bare NiO(100)", "what_changes": "the coverage", "about": "These values are gathered from the members' own records, and the series may have further members that aren't given here. A pair of members is compared in the methods that have both. The methods disagree on it if two put it in opposite orders, each by more than any stated margin, and it's otherwise too close to tell if one is within that margin. Signs are counted likewise. A percentage is null where the mean size is within the margin. Agreement between methods doesn't show that they're right.", "quantities": [{"quantity": "the mean energy of O(surface) + 2 HCl(g) → 2 Cl(surface) + H₂O(g), in eV", "methods_and_checks": ["r²SCAN+rVV10, on the lowest structures that a search on learned potentials and DFT's relaxations found. A mean or a change counts from the starting surface. RPBE, rev-vdW-DF2 and HSE06 are single points on the r²SCAN+rVV10 structures and lattice, and of those only rev-vdW-DF2 has dispersion. The cell keeps the untreated lattice, so a modified layer can be strained. Energies have no zero-point, thermal or spin–orbit terms, and none is a barrier. These values haven't been checked against measurements."], "members": [{"member": "0.7 per nm², or 1/16 for each (1×1) cell of the unreconstructed face", "note": "The added atoms lie on the surface, and break none of its back bonds.", "r²SCAN+rVV10": -1.3, "RPBE": -0.92, "rev-vdW-DF2": -1.48, "HSE06": -0.9}, {"member": "2.9 per nm², or 1/4 for each (1×1) cell of the unreconstructed face", "note": "Back bonds broken in the cell, besides those of the atoms that were exchanged: 3. Added atoms that lie beneath a neighbour: 2. Atoms other than H, N, O, S and halogens that lie over 1.2 Å from the starting places that they best match: 1 Ni (up to 2.0 Å; 1 lifted by over 1.5 Å, and at most 1.6).", "r²SCAN+rVV10": -1.52, "RPBE": -1.16, "rev-vdW-DF2": -1.66, "HSE06": -1.17}, {"member": "5.8 per nm², or 1/2 for each (1×1) cell of the unreconstructed face", "note": "Back bonds broken in the cell, besides those of the atoms that were exchanged: 7. Added atoms that lie beneath a neighbour: 5. Atoms other than H, N, O, S and halogens that lie over 1.2 Å from the starting places that they best match: 6 Ni (up to 5.1 Å; 5 lifted by over 1.5 Å, and at most 2.7). New bonds among the surface's own atoms: 1 Ni–O.", "r²SCAN+rVV10": -1.51, "RPBE": -1.12, "rev-vdW-DF2": -1.62, "HSE06": -1.21}], "agreement": {"margin": 0.03, "all methods": {"on_each_member's_sign": {"agree": 3, "disagree": 0}, "on_each_pair's_order": {"agree": 2, "disagree": 1}}, "RPBE against r²SCAN+rVV10": {"on_each_member's_sign": {"agree": 3, "disagree": 0}, "on_each_pair's_order": {"agree": 2, "disagree": 0, "too_close_to_tell": 1}, "mean_difference": 0.377, "mean_absolute_difference_as_percent_of_the_mean_size": 26.1, "mean_absolute_difference_in_changes_between_members_as_percent_of_their_mean_size": 13.6}, "rev-vdW-DF2 against r²SCAN+rVV10": {"on_each_member's_sign": {"agree": 3, "disagree": 0}, "on_each_pair's_order": {"agree": 2, "disagree": 0, "too_close_to_tell": 1}, "mean_difference": -0.143, "mean_absolute_difference_as_percent_of_the_mean_size": 9.9, "mean_absolute_difference_in_changes_between_members_as_percent_of_their_mean_size": 31.8}, "HSE06 against r²SCAN+rVV10": {"on_each_member's_sign": {"agree": 3, "disagree": 0}, "on_each_pair's_order": {"agree": 2, "disagree": 0, "too_close_to_tell": 1}, "mean_difference": 0.35, "mean_absolute_difference_as_percent_of_the_mean_size": 24.2, "mean_absolute_difference_in_changes_between_members_as_percent_of_their_mean_size": 45.5}}}, {"quantity": "the rise of the vacuum level over the slab's inside, in eV", "methods_and_checks": [{"for": ["0.7 per nm², or 1/16 for each (1×1) cell of the unreconstructed face"], "about": "r²SCAN+rVV10, on the lowest structures that a search on learned potentials and DFT's relaxations found. A mean or a change counts from the starting surface. RPBE, rev-vdW-DF2 and HSE06 are single points on the r²SCAN+rVV10 structures and lattice, and of those only rev-vdW-DF2 has dispersion. The cell keeps the untreated lattice, so a modified layer can be strained. Energies have no zero-point, thermal or spin–orbit terms, and none is a barrier. These values haven't been checked against measurements."}, {"for": ["2.9 per nm², or 1/4 for each (1×1) cell of the unreconstructed face", "5.8 per nm², or 1/2 for each (1×1) cell of the unreconstructed face"], "about": "r²SCAN+rVV10, on the lowest structures that a search on learned potentials and DFT's relaxations found. A mean or a change counts from the starting surface. RPBE, rev-vdW-DF2 and HSE06 are single points on the r²SCAN+rVV10 structures and lattice, and of those only rev-vdW-DF2 has dispersion. The cell keeps the untreated lattice, so a modified layer can be strained. Energies have no zero-point, thermal or spin–orbit terms, and none is a barrier. These values haven't been checked against measurements. A rebuilt layer's shift of levels depends on the structure that its search ended in, which all the methods share. In 76 such layers a second search moved it by a mean 22% (0.24 eV) in r²SCAN+rVV10, and by up to 2 eV, with a change of sign. It moved 78 plain overlayers' shifts by a mean 4%, and seven of those by 0.05 to 0.5 eV."}], "members": [{"member": "0.7 per nm², or 1/16 for each (1×1) cell of the unreconstructed face", "r²SCAN+rVV10": 0.76, "RPBE": 0.7, "rev-vdW-DF2": 0.62, "HSE06": 0.85}, {"member": "2.9 per nm², or 1/4 for each (1×1) cell of the unreconstructed face", "r²SCAN+rVV10": 1.59, "RPBE": 1.54, "rev-vdW-DF2": 1.38, "HSE06": 1.72}, {"member": "5.8 per nm², or 1/2 for each (1×1) cell of the unreconstructed face", "r²SCAN+rVV10": 1.22, "RPBE": 1.5, "rev-vdW-DF2": 1.37, "HSE06": 1.14}], "agreement": {"margin": 0.03, "all methods": {"on_each_member's_sign": {"agree": 3, "disagree": 0}, "on_each_pair's_order": {"agree": 2, "disagree": 0, "too_close_to_tell": 1}}, "RPBE against r²SCAN+rVV10": {"on_each_member's_sign": {"agree": 3, "disagree": 0}, "on_each_pair's_order": {"agree": 3, "disagree": 0}, "mean_difference": 0.0567, "mean_absolute_difference_as_percent_of_the_mean_size": 10.9, "mean_absolute_difference_in_changes_between_members_as_percent_of_their_mean_size": 41.0}, "rev-vdW-DF2 against r²SCAN+rVV10": {"on_each_member's_sign": {"agree": 3, "disagree": 0}, "on_each_pair's_order": {"agree": 2, "disagree": 0, "too_close_to_tell": 1}, "mean_difference": -0.0667, "mean_absolute_difference_as_percent_of_the_mean_size": 14.0, "mean_absolute_difference_in_changes_between_members_as_percent_of_their_mean_size": 43.4}, "HSE06 against r²SCAN+rVV10": {"on_each_member's_sign": {"agree": 3, "disagree": 0}, "on_each_pair's_order": {"agree": 3, "disagree": 0}, "mean_difference": 0.0467, "mean_absolute_difference_as_percent_of_the_mean_size": 8.4, "mean_absolute_difference_in_changes_between_members_as_percent_of_their_mean_size": 25.3}}}, {"quantity": "the energy to take off NiCl₂(g), in eV", "methods_and_checks": ["r²SCAN+rVV10. Each value is one local removal from the lowest structure that a search found, with ligands from within 5 Å. What stays behind was only relaxed, so a value is an upper bound, and can jump by several eV between members with the atom that was within reach and how well its hole heals. All the methods share those structures, so their agreement doesn't make such a jump a trend in etching. None has been checked against a measurement. RPBE, rev-vdW-DF2 and HSE06 are single points on the r²SCAN+rVV10 structures and lattice, and of those only rev-vdW-DF2 has dispersion. The cell keeps the untreated lattice, so a modified layer can be strained. Energies have no zero-point, thermal or spin–orbit terms, and none is a barrier."], "members": [{"member": "0.7 per nm², or 1/16 for each (1×1) cell of the unreconstructed face", "note": "Bonds cut: 4 Ni–O and 5 Ni–Cl. It had 1 of its 2 ligands, and took 1 from other atoms.", "r²SCAN+rVV10": 4.81, "RPBE": 1.85, "rev-vdW-DF2": 3.32, "HSE06": 3.92}, {"member": "2.9 per nm², or 1/4 for each (1×1) cell of the unreconstructed face", "note": "Bonds cut: 1 Ni–O and 4 Ni–Cl. It had 2 of its 2 ligands already. Its own record lists a doubt.", "r²SCAN+rVV10": 2.53, "RPBE": 0.7, "rev-vdW-DF2": 2.02, "HSE06": 1.55}, {"member": "5.8 per nm², or 1/2 for each (1×1) cell of the unreconstructed face", "note": "Bonds cut: 5 Ni–Cl. It had 2 of its 2 ligands already.", "r²SCAN+rVV10": 2.51, "RPBE": 0.68, "rev-vdW-DF2": 1.89, "HSE06": 1.7}], "agreement": {"margin": 0.03, "all methods": {"on_each_member's_sign": {"agree": 3, "disagree": 0}, "on_each_pair's_order": {"agree": 2, "disagree": 1}}, "RPBE against r²SCAN+rVV10": {"on_each_member's_sign": {"agree": 3, "disagree": 0}, "on_each_pair's_order": {"agree": 2, "disagree": 0, "too_close_to_tell": 1}, "mean_difference": -2.21, "mean_absolute_difference_as_percent_of_the_mean_size": 67.2, "mean_absolute_difference_in_changes_between_members_as_percent_of_their_mean_size": 49.1}, "rev-vdW-DF2 against r²SCAN+rVV10": {"on_each_member's_sign": {"agree": 3, "disagree": 0}, "on_each_pair's_order": {"agree": 2, "disagree": 0, "too_close_to_tell": 1}, "mean_difference": -0.873, "mean_absolute_difference_as_percent_of_the_mean_size": 26.6, "mean_absolute_difference_in_changes_between_members_as_percent_of_their_mean_size": 42.6}, "HSE06 against r²SCAN+rVV10": {"on_each_member's_sign": {"agree": 3, "disagree": 0}, "on_each_pair's_order": {"agree": 2, "disagree": 0, "too_close_to_tell": 1}, "mean_difference": -0.893, "mean_absolute_difference_as_percent_of_the_mean_size": 27.2, "mean_absolute_difference_in_changes_between_members_as_percent_of_their_mean_size": 7.4}}}]}